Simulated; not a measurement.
{"material": "P2₁/m ZrS₃(001) on Pnma MoO₃(100)", "family": "junctions of semiconductors and insulators", "design": {"substrate": "MoO3", "film": "ZrS3", "fit": 1}, "method": "One abrupt interface between two stoichiometric slabs in vacuum, at 0 K, with the film strained to the substrate. Indices are on the axes of each space group's standard setting. Each crystal was relaxed beforehand in r²SCAN+rVV10 in VASP. The learned potential PET-MAD ranked its faces and endings, and with D3 chose the arrangement, and but for magnetic metals and some other magnets set the film's thinning and inner displacements and each slab's far face, which DFT holds as they are. r²SCAN+rVV10 in our DFT code (PAW, 480 eV, dipole correction) relaxed up to 6 Å on each side of the interface, and the same atoms of each slab alone, for up to three pairs of endings. The values are those of the pair with the highest work of separation less the cost of its two cuts, which is the potential's less what the bare slabs gain in DFT. Band edges are those of the unstrained bulk crystals in HSE06, plus any spin–orbit shift from r²SCAN in VASP, lined up by the atoms' potentials in each slab's middle, and followed to the interface along any field there.", "check_against_measurements": {"summary": "The valence offsets were compared with published measurements on 103 pairs, whatever face was measured, and the conduction offsets on 40, many of them derived from measured gaps. They were 0.91 and 0.93 eV off (root mean square). Half of the valence offsets were within 0.38 eV, but 19 missed by over 1 eV, and the worst by 3.9 eV. Sorted afterwards, those with a face that is said to be made neutral by a partly filled plane, or with a warning of a field, did no better than predicting no change, and those with a gap of over 6 eV were about 1.2 eV off. The work and the dipole are unchecked. About a fifth of the library was added after this comparison: most of its magnets, ordered alloys and semimetals, every crystal of over 24 atoms, and those with Pr, Nd or a noble gas.", "properties": {"valence offset": {"bar": "missed, with a mean error in a change of 0.92 eV, against a bar of 0.35 and 1.76 for predicting no change", "least_change_taken_as_resolved": "0.95 eV"}, "conduction offset": {"bar": "missed, with a mean error in a change of 0.70 eV, against a bar of 0.35 and 1.42 for predicting no change", "least_change_taken_as_resolved": "0.95 eV"}}}, "warnings": ["Nothing tests how far the two crystals would react in time, or whether this interface could be grown. Other faces, endings or oxygen contents can give very different values."], "caution": "Some of these results are doubtful; see the notes after them.", "substrate": {"formula": "MoO3", "space_group": "Pnma", "lattice_lengths_A": [13.616, 3.687, 3.901], "face": "(100)", "cells_in_the_ending": 1, "outer_planes_before_relaxing": "O, MoO at 1.8 Å, O at 2.2 Å", "on_the_relaxed_bare_face": "each element's outermost atom lies at a depth of 0.0 Å for O and 1.7 Å for Mo", "hse06_gap_eV": 3.2, "r2scan_rvv10_gap_without_spin_orbit_coupling_eV": 2.25, "spin_orbit_coupling_included": true, "bare_ionisation_energy_eV": 9.57, "bare_electron_affinity_eV": 6.37}, "film": {"formula": "ZrS3", "space_group": "P2_1/m", "lattice_lengths_A": [5.143, 3.637, 9.022], "face": "(001)", "cells_in_the_ending": 1, "outer_planes_before_relaxing": "S₂, Zr at 1.6 Å, S at 2.5 Å", "on_the_relaxed_bare_face": "each element's outermost atom lies at a depth of 0.0 Å for S and 1.6 Å for Zr", "note": "The lattice lengths are the unstrained crystal's, and the bare levels the strained film's.", "hse06_gap_eV": 1.97, "r2scan_rvv10_gap_without_spin_orbit_coupling_eV": 1.43, "spin_orbit_coupling_included": true, "bare_ionisation_energy_eV": 6.65, "bare_electron_affinity_eV": 4.68}, "fit": "3 cells of ZrS₃(001) on 4 of MoO₃(100), with [010] along [010], in 57.5 Å² and 168 atoms; the film is strained by +1.4% and +1.1% in the plane and −0.6% along its normal", "values": {"valence_offset_eV": 2.56, "conduction_offset_eV": 1.32, "work_of_separation_J_per_m2": 0.23, "shortest_distance_across_A": 3.16, "interface_dipole_eV": -0.36, "alignment": "staggered (type II), with the lower conduction edge in MoO₃ and the higher valence edge in ZrS₃"}, "standard_errors": {"valence_offset_eV": 0.2, "conduction_offset_eV": 0.2, "interface_dipole_eV": 0.2}, "definitions": {"valence_offset_eV": "The film's valence edge less the substrate's.", "conduction_offset_eV": "The film's conduction edge less the substrate's.", "work_of_separation_J_per_m2": "The energy to part the interface into two relaxed slabs, with the film still strained.", "shortest_distance_across_A": "The shortest distance between an atom of the substrate and one of the film.", "interface_dipole_eV": "How far joining raises the film's levels against the substrate's, from where a common vacuum level puts them.", "standard_errors": "Rough allowances for tied endings, a field in a slab, charge in r²SCAN's bands or a semimetal's gap on the k-mesh. They aren't statistical, and leave out the method's own error."}, "search": ["the learned potential PET-MAD, with D3's dispersion, relaxed 32 placings, and has a work of separation of 0.38 J/m² for this one", "MoO₃ ends, before relaxing and in one cell of its face, in O, MoO at 1.8 Å, O at 2.2 Å", "ZrS₃ ends, before relaxing and in one cell of its face, in S₂, Zr at 1.6 Å, S at 2.5 Å"], "other_endings": [], "bonding": "shortest distance across 3.16 Å (S–O, the film's atom first); contacts within 1.17 times their covalent radii and 0.7 Å of both atoms' shortest: none", "structure": {"cell_A": [[3.687, 0.0, 0.0], [0.0, 15.606, 0.0], [0.0, 0.0, 60.48]], "symbols": "O Mo O O O O Mo O O Mo O O O O Mo O O Mo O O O O Mo O O Mo O O O O Mo O O Mo O O O O Mo O O Mo O O O O Mo O O Mo O O O O Mo O O Mo O O O O Mo O O Mo O O O O Mo O O Mo O O O O Mo O O Mo O O O O Mo O O Mo O O O O Mo O S S Zr S S Zr S S S S Zr S S Zr S S S S Zr S S Zr S S S S Zr S S Zr S S S S Zr S S Zr S S S S Zr S S Zr S S S S Zr S S Zr S S S S Zr S S Zr S S S S Zr S S Zr S S", "substrate_atoms": 96, "positions_from_the_learned_potential_A": [[0.92, 0.11, 7.2], [0.92, 0.28, 8.86], [0.92, 2.02, 9.07], [2.76, 15.59, 9.4], [0.92, 3.9, 11.23], [2.76, 1.88, 11.53], [2.76, 3.61, 11.76], [2.77, 3.77, 13.43], [0.92, 1.82, 14.02], [0.92, 1.65, 15.69], [0.92, 3.82, 15.91], [2.77, 1.95, 16.22], [0.92, 1.95, 18.04], [2.77, 0.08, 18.35], [2.77, 2.25, 18.57], [2.77, 2.08, 20.24], [0.92, 0.13, 20.83], [0.92, 0.27, 22.49], [0.92, 2.0, 22.75], [2.76, 15.58, 23.05], [0.92, 3.87, 24.98], [2.76, 1.85, 25.27], [2.76, 3.58, 25.5], [2.76, 3.73, 27.17], [0.92, 4.01, 7.2], [0.92, 4.18, 8.86], [0.92, 5.92, 9.07], [2.76, 3.89, 9.4], [0.92, 7.8, 11.23], [2.76, 5.78, 11.53], [2.76, 7.51, 11.76], [2.77, 7.67, 13.43], [0.92, 5.72, 14.02], [0.92, 5.55, 15.69], [0.92, 7.72, 15.91], [2.77, 5.85, 16.22], [0.92, 5.85, 18.04], [2.77, 3.98, 18.35], [2.77, 6.15, 18.57], [2.77, 5.99, 20.24], [0.92, 4.04, 20.83], [0.92, 4.17, 22.49], [0.92, 5.9, 22.75], [2.76, 3.88, 23.04], [0.92, 7.78, 24.98], [2.76, 5.76, 25.29], [2.76, 7.49, 25.5], [2.76, 7.67, 27.17], [0.92, 7.92, 7.2], [0.92, 8.09, 8.86], [0.92, 9.82, 9.07], [2.76, 7.79, 9.4], [0.92, 11.71, 11.23], [2.76, 9.68, 11.53], [2.76, 11.41, 11.76], [2.77, 11.57, 13.43], [0.92, 9.62, 14.02], [0.92, 9.45, 15.69], [0.92, 11.62, 15.91], [2.77, 9.75, 16.22], [0.92, 9.75, 18.04], [2.77, 7.89, 18.35], [2.77, 10.05, 18.57], [2.77, 9.89, 20.24], [0.92, 7.94, 20.83], [0.92, 8.07, 22.49], [0.92, 9.8, 22.75], [2.76, 7.78, 23.04], [0.92, 11.68, 24.98], [2.76, 9.66, 25.26], [2.76, 11.39, 25.5], [2.77, 11.54, 27.17], [0.92, 11.82, 7.2], [0.92, 11.99, 8.86], [0.92, 13.72, 9.07], [2.76, 11.69, 9.4], [0.92, 0.0, 11.23], [2.76, 13.58, 11.53], [2.76, 15.31, 11.76], [2.77, 15.47, 13.43], [0.92, 13.52, 14.02], [0.92, 13.36, 15.69], [0.92, 15.52, 15.91], [2.77, 13.65, 16.22], [0.92, 13.66, 18.04], [2.77, 11.79, 18.35], [2.77, 13.95, 18.57], [2.77, 13.79, 20.24], [0.92, 11.84, 20.83], [0.92, 11.98, 22.49], [0.92, 13.7, 22.75], [2.76, 11.68, 23.04], [0.92, 15.58, 24.98], [2.76, 13.56, 25.28], [2.76, 15.29, 25.51], [2.76, 15.46, 27.18], [2.77, 13.78, 53.27], [2.77, 1.31, 53.28], [0.93, 2.34, 51.72], [0.93, 15.34, 50.81], [2.77, 2.34, 49.87], [2.77, 15.34, 48.97], [0.93, 0.78, 47.42], [0.93, 14.32, 47.4], [2.77, 2.19, 44.37], [2.78, 0.13, 44.37], [0.93, 1.16, 42.81], [0.93, 14.17, 41.93], [2.77, 1.16, 40.96], [2.77, 14.16, 40.07], [0.93, 15.2, 38.53], [0.93, 2.73, 38.5], [2.77, 1.02, 35.48], [2.78, 14.56, 35.47], [0.93, 15.59, 33.92], [0.93, 2.58, 33.03], [2.77, 15.59, 32.06], [2.77, 2.59, 31.17], [0.92, 13.99, 29.6], [0.93, 1.6, 29.58], [2.77, 8.57, 53.27], [2.77, 11.71, 53.28], [0.93, 12.74, 51.72], [0.93, 10.14, 50.81], [2.77, 12.74, 49.87], [2.77, 10.14, 48.97], [0.93, 11.18, 47.42], [0.93, 9.11, 47.4], [2.77, 12.6, 44.37], [2.78, 10.53, 44.37], [0.93, 11.57, 42.81], [0.93, 8.96, 41.93], [2.77, 11.56, 40.96], [2.77, 8.96, 40.07], [0.93, 10.0, 38.53], [0.93, 13.14, 38.5], [2.77, 11.42, 35.48], [2.78, 9.35, 35.47], [0.93, 10.39, 33.92], [0.93, 12.99, 33.03], [2.77, 10.39, 32.07], [2.77, 12.99, 31.17], [0.92, 8.81, 29.62], [0.93, 11.93, 29.68], [2.77, 3.37, 53.27], [2.77, 6.51, 53.28], [0.93, 7.54, 51.72], [0.93, 4.94, 50.81], [2.77, 7.54, 49.87], [2.77, 4.94, 48.97], [0.93, 5.98, 47.42], [0.93, 3.91, 47.4], [2.77, 7.4, 44.37], [2.78, 5.33, 44.37], [0.93, 6.36, 42.81], [0.93, 3.76, 41.93], [2.77, 6.36, 40.96], [2.77, 3.76, 40.07], [0.93, 4.8, 38.53], [0.93, 7.94, 38.5], [2.77, 6.22, 35.48], [2.78, 4.15, 35.47], [0.93, 5.19, 33.92], [0.93, 7.79, 33.03], [2.77, 5.19, 32.08], [2.77, 7.79, 31.16], [0.92, 3.65, 29.69], [0.93, 6.75, 29.63]], "relaxed_positions_A": [[0.92, 0.11, 7.2], [0.92, 0.28, 8.86], [0.92, 2.02, 9.07], [2.76, 15.59, 9.4], [0.92, 3.9, 11.23], [2.76, 1.88, 11.53], [2.76, 3.61, 11.76], [2.77, 3.77, 13.43], [0.92, 1.82, 14.02], [0.92, 1.65, 15.69], [0.92, 3.82, 15.91], [2.77, 1.95, 16.22], [0.92, 1.95, 18.04], [2.77, 0.08, 18.35], [2.77, 2.25, 18.57], [2.77, 2.08, 20.24], [0.92, 0.13, 20.83], [0.92, 0.3, 22.49], [0.92, 2.03, 22.72], [2.77, 15.61, 23.02], [0.92, 3.9, 24.85], [2.77, 1.87, 25.16], [2.77, 3.6, 25.38], [2.77, 3.76, 27.04], [0.92, 4.01, 7.2], [0.92, 4.18, 8.86], [0.92, 5.92, 9.07], [2.76, 3.89, 9.4], [0.92, 7.8, 11.23], [2.76, 5.78, 11.53], [2.76, 7.51, 11.76], [2.77, 7.67, 13.43], [0.92, 5.72, 14.02], [0.92, 5.55, 15.69], [0.92, 7.72, 15.91], [2.77, 5.85, 16.22], [0.92, 5.85, 18.04], [2.77, 3.98, 18.35], [2.77, 6.15, 18.57], [2.77, 5.99, 20.24], [0.92, 4.04, 20.83], [0.92, 4.2, 22.49], [0.92, 5.93, 22.72], [2.77, 3.9, 23.02], [0.92, 7.8, 24.85], [2.77, 5.77, 25.17], [2.77, 7.51, 25.38], [2.77, 7.69, 27.03], [0.92, 7.92, 7.2], [0.92, 8.09, 8.86], [0.92, 9.82, 9.07], [2.76, 7.79, 9.4], [0.92, 11.71, 11.23], [2.76, 9.68, 11.53], [2.76, 11.41, 11.76], [2.77, 11.57, 13.43], [0.92, 9.62, 14.02], [0.92, 9.45, 15.69], [0.92, 11.62, 15.91], [2.77, 9.75, 16.22], [0.92, 9.75, 18.04], [2.77, 7.89, 18.35], [2.77, 10.05, 18.57], [2.77, 9.89, 20.24], [0.92, 7.94, 20.83], [0.92, 8.1, 22.49], [0.92, 9.83, 22.72], [2.77, 7.8, 23.02], [0.92, 11.7, 24.85], [2.77, 9.67, 25.15], [2.77, 11.41, 25.38], [2.77, 11.57, 27.04], [0.92, 11.82, 7.2], [0.92, 11.99, 8.86], [0.92, 13.72, 9.07], [2.76, 11.69, 9.4], [0.92, 0.0, 11.23], [2.76, 13.58, 11.53], [2.76, 15.31, 11.76], [2.77, 15.47, 13.43], [0.92, 13.52, 14.02], [0.92, 13.36, 15.69], [0.92, 15.52, 15.91], [2.77, 13.65, 16.22], [0.92, 13.66, 18.04], [2.77, 11.79, 18.35], [2.77, 13.95, 18.57], [2.77, 13.79, 20.24], [0.92, 11.84, 20.83], [0.92, 12.0, 22.49], [0.92, 13.73, 22.72], [2.76, 11.71, 23.02], [0.92, 15.6, 24.86], [2.77, 13.57, 25.18], [2.77, 15.31, 25.39], [2.77, 15.49, 27.05], [2.76, 13.78, 53.21], [2.77, 1.31, 53.22], [0.92, 2.34, 51.66], [0.92, 15.35, 50.75], [2.77, 2.34, 49.81], [2.77, 15.35, 48.91], [0.92, 0.78, 47.36], [0.93, 14.32, 47.34], [2.76, 2.2, 44.31], [2.77, 0.13, 44.31], [0.92, 1.16, 42.76], [0.92, 14.17, 41.87], [2.77, 1.16, 40.9], [2.77, 14.17, 40.01], [0.92, 15.21, 38.47], [0.93, 2.74, 38.45], [2.76, 1.02, 35.42], [2.77, 14.56, 35.41], [0.92, 15.59, 33.86], [0.92, 2.58, 32.97], [2.77, 15.59, 32.0], [2.77, 2.58, 31.12], [0.92, 14.0, 29.53], [0.92, 1.58, 29.52], [2.76, 8.58, 53.21], [2.77, 11.72, 53.22], [0.92, 12.75, 51.66], [0.92, 10.14, 50.75], [2.77, 12.74, 49.81], [2.77, 10.14, 48.91], [0.92, 11.18, 47.36], [0.93, 9.12, 47.34], [2.76, 12.6, 44.31], [2.77, 10.53, 44.31], [0.92, 11.57, 42.76], [0.92, 8.97, 41.87], [2.77, 11.57, 40.9], [2.77, 8.96, 40.01], [0.92, 10.0, 38.47], [0.93, 13.14, 38.45], [2.76, 11.42, 35.42], [2.77, 9.36, 35.41], [0.92, 10.39, 33.86], [0.92, 12.99, 32.98], [2.77, 10.39, 32.01], [2.77, 13.0, 31.12], [0.92, 8.82, 29.54], [0.92, 11.94, 29.61], [2.76, 3.38, 53.21], [2.77, 6.51, 53.22], [0.92, 7.54, 51.66], [0.92, 4.94, 50.75], [2.77, 7.54, 49.81], [2.77, 4.94, 48.91], [0.92, 5.98, 47.36], [0.93, 3.91, 47.34], [2.76, 7.4, 44.31], [2.77, 5.33, 44.31], [0.92, 6.37, 42.76], [0.92, 3.76, 41.87], [2.77, 6.36, 40.9], [2.77, 3.76, 40.01], [0.92, 4.8, 38.47], [0.93, 7.94, 38.45], [2.76, 6.22, 35.42], [2.77, 4.15, 35.41], [0.92, 5.19, 33.86], [0.92, 7.79, 32.97], [2.77, 5.19, 32.01], [2.77, 7.79, 31.11], [0.92, 3.64, 29.61], [0.92, 6.75, 29.55]], "largest_force_eV_per_A": 0.031}, "notes_on_the_results": {"warnings": ["In r²SCAN's narrower gaps the two crystals' bands overlap, so charge that passes between them may make the offsets too small."]}, "run_times": ["structure search with the learned potential PET-MAD and D3 (168 atoms): 381 s on 16 vCPUs (AMD EPYC).", "r²SCAN+rVV10 potentials and edges of a bulk crystal in our DFT code, 2 runs (8 to 16 atoms): 6 to 8 s each on 16 vCPUs (AMD EPYC).", "HSE06 band edges of a bulk crystal in our DFT code, 2 runs (8 to 16 atoms): 9 to 13 s each on 16 vCPUs (AMD EPYC, Intel Xeon).", "r²SCAN+rVV10 relaxation of a slab in our DFT code, 3 runs (72 to 168 atoms): 59 to 920 s each on 16 vCPUs (AMD EPYC, Intel Xeon).", "r²SCAN+rVV10 single point of a slab in our DFT code, 3 runs (72 to 168 atoms): 24 to 208 s each on 16 vCPUs (AMD EPYC)."]}